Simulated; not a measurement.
{"formula": "SrLaNi2", "space_group": "Amm2", "property": "plasma frequency and Fermi velocity", "method": {"name": "r²SCAN", "program": "The DFT code and BoltzTraP2 26.3.1", "known_error": "In our tests on 28 metals, its plasma frequencies missed the measured ones by 13% in the median and were mostly too high, most of all in the magnets Fe and FeSn, at 1.7 and 2.6 times the measured."}, "notes": ["BoltzTraP2 interpolated the bands from 342 irreducible k-points. The sums over the Fermi surface are at 300 K, without spin–orbit coupling. The plasma frequency is Drude's, unscreened. All electrons are taken to have one mean free path λ, which isn't calculated. Correlations that make electrons heavier are left out."], "values": {"plasma_frequency_eV": 2.94, "rms_fermi_velocity_1e5_m_per_s": 3.08, "resistivity_times_mean_free_path_1e-16_ohm_m2": 18.9, "lowest_plasma_frequency_eV": 2.24, "highest_plasma_frequency_eV": 3.26, "resistivity_times_mean_free_path_along_best_axis_1e-16_ohm_m2": 15.4, "resistivity_times_mean_free_path_along_worst_axis_1e-16_ohm_m2": 29.3}, "structure": {"cell": {"a": 4.142, "b": 4.056, "c": 11.973}, "sites": [["Sr", "2a", 0, 0, 0], ["La", "2b", 0.5, 0, 0.2662], ["Ni", "2a", 0, 0, 0.7088], ["Ni", "2b", 0.5, 0, 0.6072]], "relaxed_in": "r²SCAN", "starting_structure": "a guess, made by putting other elements into a structure that a learned potential had relaxed, and scaling its cell"}, "ground_state": {"method": "r²SCAN", "program": "dft", "energy_above_hull_meV_per_atom": 115, "magnetic_order": "none"}, "notes_on_the_results": {"notes": ["The plasma frequency is 3.26 eV along a, 3.22 along b and 2.24 along c, with a root mean square of 2.94. On their own k-mesh, these sums have 0.88 states per eV and atom at the Fermi level.", "The resistivity times λ is 15.4 × 10⁻¹⁶ Ω m² along a, 16.8 along b and 29.3 along c, with a harmonic mean of 18.9."]}, "run_times": {"this_property": ["r²SCAN single point with band energies, 3 runs (4 atoms, 480 k-points): from 20 s (bands at 342 k-points) to 24 s (bands at 320 k-points) on 4 vCPUs (AMD EPYC), summing to 67 s.", "BoltzTraP2, band interpolation and Boltzmann transport, 2 runs (4 atoms, 4 bands): 2 s (342 irreducible k-points) and 3 s (136 irreducible k-points) on 4 vCPUs (AMD EPYC).", "Together these used 4.8 vCPU-minutes."]}}